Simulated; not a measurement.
{"title": "Diffusion of Zn through ZrN, as an interstitial", "series": ["Guests in ZrN, between the sites", "Zn in conducting nitrides, between the sites"], "method": "Plane-wave PAW DFT in our DFT code, in a neutral periodic cell of the ideal crystal, of fixed size, at 0 K, with no zero-point energy or spin–orbit coupling. The learned potential PET-OMat-S 1.0 proposed starting structures, and gives none of the values. r²SCAN relaxed them with quicker settings: a 2×2×2 k-mesh, a smearing of 0.2 eV, coarser grids, larger cores for a host's late metals, and plane waves that fade out around 390 eV. r²SCAN's energies are single points at those structures, on a 6×6×6 mesh (interpolated from a coarser one) with that cutoff at 510 eV and a search for lower electronic and magnetic states, and are extrapolated from a smearing of 0.1 eV to none. PBEsol, RPBE and optB86b-vdW gave single points on the coarse mesh, with spin only where r²SCAN has moments and with those structures stretched to each one's own lattice, and take r²SCAN's correction for the mesh.", "search": "The potential found 11 forms and tried 65 paths between them. r²SCAN then made 14 relaxations, screened the saddles that could matter by single points, and made 1 climbing-image elastic band, from bent starts. No saddle's vibrations were calculated. The search lets the guest push out a host atom that stays near, but adds no other defect to the ideal crystal. This is diffusion through the perfect lattice, while in a real film grain boundaries are often much faster.", "definitions": "The migration barrier is the highest saddle of the lowest path found on which the guest can travel without end, over the defect's lowest form. The highest saddle over the guest's own element is the solution energy plus the barrier. The guest comes from hexagonal close-packed Zn. A relaxation volume is by how much the defect would swell a free crystal, and directions are on the conventional cell's three axes.", "known_errors": "Interstitials' barriers in compounds haven't been checked against measurements. In tests, a final mesh 1.6 times as dense moved 9 barriers by 0.01 eV on average (0.4% of their size, and 0.03 eV at most), and 21 vacancies' formation energies by 0.03 eV on average (1.4% of their size, and 0.13 eV at most). Cells of twice the size moved 14 barriers by 0.09 eV on average (3.0% of their size, and 0.39 eV at most), and 12 vacancies' formation energies by 0.07 eV on average (2.3% of their size, and 0.29 eV at most). VASP in our DFT code's place moved 7 barriers by 0.01 eV on average (0.3% of their size, and 0.02 eV at most), and 4 vacancies' formation energies by 0.01 eV on average (0.3% of their size, and 0.02 eV at most). The search can miss a lower path or form. Of 53 routes that a test searched again, twice as hard and with other potentials, 4 ended with a saddle or a resting form over 0.1 eV lower, and 2 with one that much higher, by up to 23% of the barrier. ", "host": {"name": "ZrN", "structure": "rock salt", "space_group": "Fm-3m (225)", "r²SCAN lattice constants, Å": [4.586, 4.586, 4.586], "r²SCAN bulk modulus, GPa": 262, "supercell": "128 sites, at least 12.97 Å from their images", "formation energy, eV per atom": {"r²SCAN": -1.94, "PBEsol": -1.94, "RPBE": -1.54, "optB86b-vdW": -1.95}, "r²SCAN mean Bader charges, e": {"Zr": 1.98, "N": -1.98}, "r²SCAN chemical potentials, in eV from the pure elements'": {"Zr-rich (where N vacancies cost nothing)": {"Zr": -0.4, "N": -3.48}, "N-rich (where Zr vacancies cost nothing)": {"Zr": -2.62, "N": -1.26}}}, "values": {"migration barrier, eV": {"r²SCAN": 2.06, "PBEsol": 1.82, "RPBE": 1.95, "optB86b-vdW": 1.9}, "solution energy, eV": {"r²SCAN": 7.92, "PBEsol": 8.12, "RPBE": 7.77, "optB86b-vdW": 8.0}, "highest saddle over the guest's own element, eV": {"r²SCAN": 9.98, "PBEsol": 9.94, "RPBE": 9.72, "optB86b-vdW": 9.9}, "directions": "That barrier is for travel in all three dimensions.", "with the guest never resting on a host atom's site": {"lowest such form over the lowest of all, eV": {"r²SCAN": 0.92, "PBEsol": 0.58, "RPBE": 0.89, "optB86b-vdW": 0.74}, "migration barrier from that form, eV": {"r²SCAN": 1.14, "PBEsol": 1.24, "RPBE": 1.06, "optB86b-vdW": 1.16}}, "agreement": "r²SCAN, PBEsol, RPBE and optB86b-vdW put the migration barrier from 1.82 to 2.06 eV, a spread of 12% of r²SCAN's value."}, "rates": {"about": "Each is log₁₀ of a rate in s⁻¹, as ν exp(−E/kT) with that functional's energy. ν is 3.9 THz, the frequency in a sine-shaped well of the limiting hop's r²SCAN height, length and mass. That leaves out the entropy and the number of equivalent hops, which can add two or more decades, and an error of 0.1 eV is 0.75 decades at 400 °C.", "one interstitial's passages over the highest saddle": {"100 °C": {"r²SCAN": -15.2, "PBEsol": -12.0, "RPBE": -13.7, "optB86b-vdW": -13.0}, "400 °C": {"r²SCAN": -2.8, "PBEsol": -1.0, "RPBE": -2.0, "optB86b-vdW": -1.6}, "800 °C": {"r²SCAN": 2.9, "PBEsol": 4.0, "RPBE": 3.4, "optB86b-vdW": 3.7}}}, "the lowest form, in r²SCAN": {"form": "The guest is on a site of N, 0.09 Å from its centre. An atom of N lies off the sites, 1.86 Å from the guest.", "guest's nearest atoms' distances, Å": {"N": [1.86]}, "guest's Bader charge, e": -0.99, "guest's Bader volume, Å³": 15.6, "guest's moment, μB": 0.0, "relaxation volume, Å³": 22.4, "atoms around the guest (x y z from it, Å)": "N 1.07 -1.08 -1.07; Zr -2.43 -0.05 -0.05; Zr 0.05 -0.05 2.43; Zr 0.05 2.43 -0.05; Zr 0.02 -0.02 -2.51; Zr 0.02 -2.51 -0.03; Zr 2.51 -0.02 -0.02; N -2.27 -0.05 2.27; N -2.27 2.27 -0.05; N 0.05 2.27 2.27; N 2.39 -0.06 2.27; N 2.39 2.27 -0.06; N 0.05 -2.39 2.27; N -2.27 -2.39 -0.05; N -2.27 -0.05 -2.39; N 0.05 2.27 -2.39"}, "the highest saddle, in r²SCAN": {"on a hop in which": "the guest moves 2.28 Å", "guest's nearest atoms' distances, Å": {"N": [1.83, 1.83], "Zr": [2.25, 2.25]}, "guest's Bader charge, e": 0.51, "guest's Bader volume, Å³": 9.6, "guest's moment, μB": 0.0, "relaxation volume, Å³": 20.2, "atoms around the guest (x y z from it, Å)": "N 1.30 -1.29 0.00; N -1.29 1.30 0.00; Zr -1.59 -1.59 0.00; Zr 1.59 1.59 0.00; N 1.19 1.19 2.25; N -1.19 -1.19 -2.25; N -1.19 -1.19 2.25; N 1.19 1.19 -2.26; Zr 1.16 -1.15 2.32; Zr -1.15 1.16 2.32; Zr 1.15 -1.16 -2.32; Zr -1.16 1.15 -2.32"}, "path": {"about": "Energies here are r²SCAN's with the quicker settings, over form A, which is the lowest with the final ones. These hops can be repeated without end, and each round advances the guest by 2.29 Å along [0 0 1] on average.", "forms": {"A": {"energy, eV": 0.0, "form": "The guest is on a site of N, 0.09 Å from its centre. An atom of N lies off the sites, 1.86 Å from the guest."}, "B": {"energy, eV": 0.96, "form": "The guest lies off the sites, 1.98 Å from the nearest."}}, "hops": [{"from": "B", "to": "B", "in which": "the guest moves 2.28 Å", "top, eV": 2.05}]}, "run_times": ["r²SCAN relaxation of the perfect supercell, in our DFT code (128 atoms): 57 s on 16 vCPUs (AMD EPYC).", "r²SCAN single points at the full cutoff, on the fine mesh with a search for lower electronic states, and on the coarse mesh, in our DFT code, 4 runs (128 to 129 atoms): 915 to 3,003 s each on 16 vCPUs (AMD EPYC, Intel Xeon).", "single points in PBEsol, RPBE, optB86b-vdW, in our DFT code, 2 runs (128 to 129 atoms): 121 to 975 s each on 8 vCPUs (AMD EPYC, Intel Xeon).", "relaxations of a reference crystal or molecule in each functional, in our DFT code, 8 runs (2 atoms): 6 to 15 s each on 8 vCPUs (AMD EPYC).", "a search for forms and paths with the learned potential PET-OMat-S 1.0, which only proposes structures (129 atoms): 714 s on 8 vCPUs (AMD EPYC).", "a stretch of the search for the lowest path, which is many r²SCAN relaxations and elastic bands, in our DFT code (129 atoms): 1,273 s on 16 vCPUs (AMD EPYC)."]}